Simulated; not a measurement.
{"property": "nucleation of a metal on a surface: a small cluster, flat against heaped", "metal": "Ru", "atoms": 5, "substrate": "bare α-MoO₃(010)", "series": ["Ru clusters on bare α-MoO₃(010), by the number of atoms", "Clusters of 5 atoms on bare α-MoO₃(010), by the metal", "Clusters of 5 Ru atoms, by the substrate"], "slab": "The slab was cut from the bulk crystal, with one double layer of octahedra, of which the lower Mo and two in three of their O are held. Its cell has 72 atoms. The face's indices are those of the setting Pbnm. The slab is one sheet. A metal can give electrons to this oxide's low empty band. Its energies would then depend more on the cell, the k-mesh and any self-trapping, which weren't tested here.", "method": "Plane-wave PAW DFT, with a dipole correction, a 2×2 k-mesh shifted off Γ and 0.03 eV of Gaussian smearing, from which the energies are extrapolated to none. r²SCAN+rVV10 (cutoff 570 eV) chose the structures. PBEsol (510 eV) and rev-vdW-DF2 (510 eV) relaxed those again wherever they give a value, with no wider search. All are on r²SCAN+rVV10's lattice. In the DFT code each final energy had a search for lower electronic states with collinear spins, which doesn't try every magnetic order. There is no spin–orbit, zero-point or thermal term, and no vibrations were calculated. The free atom is in each method's lowest state, which needn't be the real atom's.", "search": "The learned potentials PET-MAD-S v1.6.0 and PET-OMat-S v1.0.0 (with D3) and a third one relaxed 570 random, grown and altered starts, and any that split or came within 4.3 Å of its periodic image was dropped. r²SCAN+rVV10 at 450 eV on a 1×1 k-mesh shifted off Γ began to relax 25 of their low structures, and went on with 9, of which 2 had the full settings. A potential also chose some of the relaxations' steps, but every structure here ends on DFT's own forces (at most 0.06 eV/Å, or 0.08 in the other relaxed methods).", "definitions": "A cluster is heaped if an atom sits on top of others, or stands over 1.2 Å above one and clearly further from the slab, so an upright one counts. Any other is called flat, and can be tilted, puckered or even three-dimensional. Either may be a saddle. One under which a bond of the slab has parted counts apart, as reacted. Reactions, alloying and defects weren't searched for. But for their difference, the energies are of the lower of flat and heaped, and a positive binding is a gain.", "known_errors": "This method missed our own marks against measurements. In r²SCAN+rVV10, dimers' binding on metals had a median error of 47% (0.09 eV; always guessing the measured median gives 34%), too strong in 6 of 14, with the right sign in 10 of 11 changes over 0.1 eV. Lone atoms' binding, nearly all on metals, had a median error of 26% (0.53 eV; always guessing the measured median gives 15%), too strong in 21 of 26, with the right sign in 48 of 62 changes over 0.1 eV. Whether the flat cluster of six is the lower gave the observed wetting in 50 of 59 pairs, and wrongly said 'wets' in 9 and 'does not wet' in 0, while guessing that metals alone are wetted gets 50. No nitride, silica or passivated face was among these. A search of twice the effort from another seed, on 25 random pairs of this sort, ended over 0.1 eV lower for 8 of 129 structures and as much higher for 1 (by at most 1.2 eV, or 11% of that one's binding against free atoms). It found 6 forms that the first hadn't, and missed 3. With a denser mesh (and a metal one layer thicker) or a wider sheet, the binding per atom of 12 clusters of four against free atoms moved by at most 0.09 eV (2%). Heaped less flat moved by at most 0.11 eV (10% of its mean size), but for one case whose new search missed the lowest heap, by 2.0 eV.", "doubts": ["Some of these results are doubtful; see the notes after them."], "energies_eV": {"heaped less flat, for the whole cluster (positive if flat is lower)": {"r²SCAN+rVV10": 0.13, "PBEsol": 0.86, "rev-vdW-DF2": 0.47}, "binding per atom, against lone adatoms": {"r²SCAN+rVV10": 0.67, "PBEsol": 0.89, "rev-vdW-DF2": 0.86}, "binding of the last atom, against a lone adatom": {"r²SCAN+rVV10": 0.36, "PBEsol": 0.68, "rev-vdW-DF2": 0.67}, "energy per atom over the bulk metal": {"r²SCAN+rVV10": 2.21, "PBEsol": 2.11, "rev-vdW-DF2": 2.1}, "binding per atom, against free atoms": {"r²SCAN+rVV10": 4.46, "PBEsol": 5.66, "rev-vdW-DF2": 5.06}, "binding against two clusters, of 3 and 2 atoms": {"r²SCAN+rVV10": 0.22, "PBEsol": 0.52, "rev-vdW-DF2": 0.49}}, "agreement_on_the_sign": {"heaped less flat, for the whole cluster (positive if flat is lower)": "all 3 methods agree", "binding per atom, against lone adatoms": "all 3 methods agree"}, "structures_in_r²SCAN+rVV10": {"surface_cell_ang": [[11.04, 0.0], [0.0, 11.71]], "flat": {"shape": "planar", "raised_atoms": 0, "distances_between_neighbours_ang": [2.46, 2.5, 2.51, 2.52, 2.55, 2.59, 3.3], "each_atom's_nearest_in_the_slab_ang": ["O 1.97, O 1.97", "O 1.93, O 2.02", "O 1.93, O 1.99, O 2.00", "O 2.05, O 2.07", "O 1.97, O 1.99"], "heights_over_the_clean_slab's_highest_atom_but_H_ang": [0.27, 0.0, 0.09, 0.65, 0.46], "largest_move_of_a_slab_atom_but_H_ang": 0.76, "bader_charge_e": 3.3, "atoms'_Hirshfeld_moments_muB": [0.3, 0.3, 0.5, 2.1, 1.3], "moment_of_the_cell_muB": 4.0, "highest_filled_and_lowest_empty_level_on_the_mesh_from_the_vacuum_eV": [-4.89, -4.83], "binding_within_the_cluster_lifted_off_and_frozen_eV": 11.71, "binding_of_that_frozen_cluster_to_the_slab_eV": 10.61, "distance_to_its_periodic_image_ang": 6.4, "atoms_from_its_middle_ang": ["Ru -1.02 -1.85 -0.02", "Ru -0.16 0.50 -0.29", "Ru -2.71 0.06 -0.21", "Ru 2.00 -0.58 0.35", "Ru 1.90 1.87 0.17"], "nearest_slab_atoms_ang": ["O 0.41 0.20 -2.12", "O -3.09 0.24 -2.09", "O -2.99 -1.90 0.08", "O 0.05 2.49 -0.10", "O 0.91 -2.23 -0.15", "O -3.04 2.02 -0.30", "O 3.83 2.11 -0.25", "O 3.79 -1.44 -0.21", "Mo -3.00 -1.76 -1.89", "Mo 0.55 2.20 -2.00", "Mo 0.53 -1.99 -2.05", "O -1.26 -1.73 -2.71", "O 2.42 2.16 -2.66", "Mo -3.14 2.40 -2.05", "O -1.32 2.30 -2.50", "O 2.39 -1.73 -2.53", "Mo 4.17 2.39 -2.00", "Mo 4.22 -1.47 -1.92", "O 0.50 -3.73 -2.28", "O -3.07 -3.63 -2.06"]}, "heaped": {"shape": "three-dimensional", "raised_atoms": 4, "distances_between_neighbours_ang": [2.25, 2.28, 2.28, 2.28, 2.49, 2.59, 2.66, 2.81, 3.19, 3.24], "each_atom's_nearest_in_the_slab_ang": ["O 2.03, O 2.08, O 2.12", "O 1.97", "O 2.02", "O 2.00", "O 2.01"], "heights_over_the_clean_slab's_highest_atom_but_H_ang": [-0.66, 1.44, 1.47, 1.4, 1.38], "largest_move_of_a_slab_atom_but_H_ang": 0.62, "bader_charge_e": 2.2, "atoms'_Hirshfeld_moments_muB": [-0.1, 0.7, 1.6, 0.1, 1.2], "moment_of_the_cell_muB": 4.0, "highest_filled_and_lowest_empty_level_on_the_mesh_from_the_vacuum_eV": [-5.34, -4.89], "binding_within_the_cluster_lifted_off_and_frozen_eV": 14.11, "binding_of_that_frozen_cluster_to_the_slab_eV": 8.07, "distance_to_its_periodic_image_ang": 8.8, "atoms_from_its_middle_ang": ["Ru -0.07 0.18 -1.66", "Ru 1.15 1.09 0.43", "Ru 1.15 -1.19 0.46", "Ru -1.14 1.10 0.39", "Ru -1.09 -1.18 0.38"], "nearest_slab_atoms_ang": ["O 2.36 1.85 -0.92", "O -2.46 1.85 -0.91", "O -1.95 -2.47 -0.90", "O 1.91 -2.45 -0.91", "O -0.04 1.48 -3.23", "O -1.75 -0.43 -2.72", "O 1.67 -0.44 -2.72", "Mo -1.96 1.73 -2.62", "Mo 1.86 1.74 -2.64", "O -0.04 -2.50 -3.19", "Mo 1.80 -2.38 -2.66", "Mo -1.89 -2.42 -2.66"]}}, "lone_adatom": {"binding_against_the_free_atom_eV": {"r²SCAN+rVV10": 3.79, "PBEsol": 4.77, "rev-vdW-DF2": 4.2}, "in_r²SCAN+rVV10": {"each_atom's_nearest_in_the_slab_ang": ["O 1.91, O 1.93, O 2.02"], "heights_over_the_clean_slab's_highest_atom_but_H_ang": [-0.03], "largest_move_of_a_slab_atom_but_H_ang": 0.37, "bader_charge_e": 0.99, "atoms'_Hirshfeld_moments_muB": [0.9], "moment_of_the_cell_muB": 0.0, "highest_filled_and_lowest_empty_level_on_the_mesh_from_the_vacuum_eV": [-6.41, -6.05]}}, "free_atom's_unpaired_electrons": {"r²SCAN+rVV10": 4.0, "PBEsol": 4.0, "rev-vdW-DF2": 4.0, "HSE06+D3(BJ)": 4.0}, "bulk_metal_cohesive_energy_eV": {"r²SCAN+rVV10": 6.67, "PBEsol": 7.77, "rev-vdW-DF2": 7.16}, "clean_slab_in_r²SCAN+rVV10": {"band_edges_from_the_vacuum_on_a_2x2_mesh_through_Gamma_eV": [-8.91, -6.58]}, "other_runs": "Those of the lone adatom, the clean slab and the other references are in this pair's record of two atoms, and each smaller cluster's in its own.", "notes_on_the_results": {"doubts": ["An atom of the heaped cluster of 4 lies 1.1 Å below the slab's highest atom but H, and so in the surface or a hollow of it.", "Under the flat cluster, a slab atom over 4.5 Å away moved by 0.4 Å, so its energy may include a change of the surface itself.", "An atom of the heaped cluster lies 0.7 Å below the slab's highest atom but H, and so in the surface or a hollow of it.", "The program questioned the state or energy of the lone adatom in HSE06+D3(BJ) (dispersion_reference_change), the flat cluster of 4 in HSE06+D3(BJ) (dispersion_reference_change), the heaped cluster of 4 in HSE06+D3(BJ) (dispersion_reference_change) and the clean slab in HSE06+D3(BJ) (dispersion_reference_change)."]}, "run_times": ["relaxations with a learned potential, and not DFT, 5 runs (77 atoms): 1 to 18 s each on one shared H100.", "search for a cluster's structures on the learned potential PET-MAD-S v1.6.0 (77 atoms): 1,379 s on 8 vCPUs (AMD EPYC).", "search for a cluster's structures on the learned potential PET-OMat-S v1.0.0 (77 atoms): 1,098 s on 8 vCPUs (AMD EPYC).", "r²SCAN+rVV10 points of a first look at a cluster, in the DFT code, 12 runs (77 atoms): 253 to 749 s each on 8 vCPUs (AMD EPYC, AMD EPYC 9755, Intel Xeon).", "r²SCAN+rVV10 points of a first look at a cluster (first steps chosen on PET-MAD-S v1.6.0, corrected to them), in the DFT code, 9 runs (77 atoms): 341 to 1,331 s each on 8 vCPUs (AMD EPYC, AMD EPYC 9755, Intel Xeon).", "r²SCAN+rVV10 points of a first look at a cluster (first steps chosen on PET-OMat-S v1.0.0, corrected to them), in the DFT code, 4 runs (77 atoms): 399 to 761 s each on 8 vCPUs (AMD EPYC, AMD EPYC 9755, Intel Xeon).", "r²SCAN+rVV10 points that relax a cluster (first steps chosen on PET-OMat-S v1.0.0, corrected to them), in the DFT code (77 atoms): 1,096 s on 8 vCPUs (Intel Xeon).", "r²SCAN+rVV10 points that relax a cluster (first steps chosen on PET-MAD-S v1.6.0, corrected to them), in the DFT code, 5 runs (77 atoms): 242 to 1,883 s each on 8 vCPUs (AMD EPYC, AMD EPYC 9755, Intel Xeon).", "r²SCAN+rVV10 points that relax a cluster, in the DFT code, 3 runs (77 atoms): 469 to 941 s each on 8 vCPUs (AMD EPYC, AMD EPYC 9755, Intel Xeon).", "r²SCAN+rVV10 points that relax a cluster, with the search for lower states (first steps chosen on PET-OMat-S v1.0.0, corrected to them), in the DFT code (77 atoms): 1,401 s on 16 vCPUs (Intel Xeon).", "r²SCAN+rVV10 points that relax a cluster, with the search for lower states (first steps chosen on PET-MAD-S v1.6.0, corrected to them), in the DFT code (77 atoms): 2,340 s on 16 vCPUs (Intel Xeon).", "PBEsol points that relax a cluster, with the search for lower states (first steps chosen on PET-OMat-S v1.0.0, corrected to them), in the DFT code (77 atoms): 747 s on 16 vCPUs (Intel Xeon).", "PBEsol points that relax a cluster, with the search for lower states, in the DFT code (77 atoms): 1,430 s on 16 vCPUs (AMD EPYC 9755).", "rev-vdW-DF2 points that relax a cluster, with the search for lower states (first steps chosen on PET-OMat-S v1.0.0, corrected to them), in the DFT code (77 atoms): 557 s on 16 vCPUs (AMD EPYC).", "rev-vdW-DF2 points that relax a cluster, with the search for lower states, in the DFT code, 2 runs (77 atoms): 1,154 to 1,164 s each on 16 vCPUs (AMD EPYC 9755, Intel Xeon).", "r²SCAN+rVV10 single points of a cluster lifted off its slab, with the search for lower states, in the DFT code, 2 runs (5 atoms): 1,168 to 3,130 s each on 8 vCPUs (Intel Xeon).", "PBEsol points that relax a cluster, with the search for lower states (first steps chosen on PET-MAD-S v1.6.0, corrected to them), in the DFT code (77 atoms): 537 s on 16 vCPUs (AMD EPYC).", "rev-vdW-DF2 points that relax a cluster, with the search for lower states (first steps chosen on PET-MAD-S v1.6.0, corrected to them), in the DFT code (77 atoms): 1,197 s on 16 vCPUs (Intel Xeon 6975P-C)."]}